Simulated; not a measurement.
{"material": "C2/c Y₂SiO₅(10-1) on F-43m ZnTe(110)", "family": "junctions of semiconductors and insulators", "design": {"substrate": "ZnTe", "film": "Y2SiO5", "fit": 1}, "method": "One abrupt interface between two stoichiometric slabs in vacuum, at 0 K, with the film strained to the substrate. Indices are on the axes of each space group's standard setting. Each crystal was relaxed beforehand in r²SCAN+rVV10 in VASP. The learned potential PET-MAD ranked its faces and endings, and with D3 chose the arrangement, and but for magnetic metals and some other magnets set the film's thinning and inner displacements and each slab's far face, which DFT holds as they are. r²SCAN+rVV10 in our DFT code (PAW, 480 eV, dipole correction) relaxed up to 6 Å on each side of the interface, and the same atoms of each slab alone, for up to three pairs of endings. The values are those of the pair with the highest work of separation less the cost of its two cuts, which is the potential's less what the bare slabs gain in DFT. Band edges are those of the unstrained bulk crystals in HSE06, plus any spin–orbit shift from r²SCAN in VASP, lined up by the atoms' potentials in each slab's middle, and followed to the interface along any field there.", "check_against_measurements": {"summary": "The valence offsets were compared with published measurements on 103 pairs, whatever face was measured, and the conduction offsets on 40, many of them derived from measured gaps. They were 0.91 and 0.93 eV off (root mean square). Half of the valence offsets were within 0.38 eV, but 19 missed by over 1 eV, and the worst by 3.9 eV. Sorted afterwards, those with a face that is said to be made neutral by a partly filled plane, or with a warning of a field, did no better than predicting no change, and those with a gap of over 6 eV were about 1.2 eV off. The work and the dipole are unchecked. About a fifth of the library was added after this comparison: most of its magnets, ordered alloys and semimetals, every crystal of over 24 atoms, and those with Pr, Nd or a noble gas.", "properties": {"valence offset": {"bar": "missed, with a mean error in a change of 0.92 eV, against a bar of 0.35 and 1.76 for predicting no change", "least_change_taken_as_resolved": "0.95 eV"}, "conduction offset": {"bar": "missed, with a mean error in a change of 0.70 eV, against a bar of 0.35 and 1.42 for predicting no change", "least_change_taken_as_resolved": "0.95 eV"}}}, "known_limit": "Our DFT code often warns that a k-mesh, which is shifted off Γ, lacks the crystal's symmetry. For 107 bulk crystals with that warning, the HSE06 gaps were within 0.1 eV of VASP's. Its effect on the slabs is untested.", "warnings": ["Only those faces of Y₂SiO₅ that have small cells were tried, so it may have one of lower energy.", "Nothing tests how far the two crystals would react in time, or whether this interface could be grown. Other faces, endings or oxygen contents can give very different values."], "substrate": {"formula": "ZnTe", "space_group": "F-43m", "lattice_lengths_A": [6.085, 6.085, 6.085], "face": "(110)", "cells_in_the_ending": 1, "outer_planes_before_relaxing": "ZnTe, ZnTe at 2.2 Å", "on_the_relaxed_bare_face": "each element's outermost atom lies at a depth of 0.0 Å for Te and 0.7 Å for Zn", "hse06_gap_eV": 2.03, "r2scan_rvv10_gap_without_spin_orbit_coupling_eV": 1.83, "spin_orbit_coupling_included": true, "bare_ionisation_energy_eV": 5.37, "bare_electron_affinity_eV": 3.34}, "film": {"formula": "Y2SiO5", "space_group": "C2/c", "lattice_lengths_A": [14.412, 6.704, 10.377], "face": "(10-1)", "cells_in_the_ending": 1, "outer_planes_before_relaxing": "O₂, Y₂O₂ at 0.4 Å, Si₂O₂ at 1.2 Å, Y₂O₂ at 1.8 Å", "on_the_relaxed_bare_face": "each element's outermost atom lies at a depth of 0.0 Å for O, 0.7 Å for Y and 1.1 Å for Si", "note": "The lattice lengths are the unstrained crystal's, and the bare levels the strained film's.", "hse06_gap_eV": 6.56, "r2scan_rvv10_gap_without_spin_orbit_coupling_eV": 5.42, "spin_orbit_coupling_included": true, "bare_ionisation_energy_eV": 7.41, "bare_electron_affinity_eV": 0.85}, "fit": "2 cells of Y₂SiO₅(10-1) on 6 of ZnTe(110), with [101] along [001], in 157.1 Å² and 364 atoms; the film is strained by −2.5% and −3.7% in the plane and +1.9% along its normal", "values": {"valence_offset_eV": -2.64, "conduction_offset_eV": 1.89, "work_of_separation_J_per_m2": 0.74, "shortest_distance_across_A": 1.95, "interface_dipole_eV": -0.6, "alignment": "straddling (type I), with the lower conduction edge in ZnTe and the higher valence edge in ZnTe"}, "standard_errors": {}, "definitions": {"valence_offset_eV": "The film's valence edge less the substrate's.", "conduction_offset_eV": "The film's conduction edge less the substrate's.", "work_of_separation_J_per_m2": "The energy to part the interface into two relaxed slabs, with the film still strained.", "shortest_distance_across_A": "The shortest distance between an atom of the substrate and one of the film.", "interface_dipole_eV": "How far joining raises the film's levels against the substrate's, from where a common vacuum level puts them."}, "search": ["the learned potential PET-MAD, with D3's dispersion, relaxed 32 placings of 2 pairs of endings, and has a work of separation of 0.79 J/m² for this one", "ZnTe ends, before relaxing and in one cell of its face, in ZnTe, ZnTe at 2.2 Å", "Y₂SiO₅ ends, before relaxing and in one cell of its face, in O₂, Y₂O₂ at 0.4 Å, Si₂O₂ at 1.2 Å, Y₂O₂ at 1.8 Å"], "other_endings": ["in the same DFT with Y₂SiO₅ ending in O₄, Y₂ at 0.4 Å, Si₂O₂ at 1.0 Å, Y₂O₂ at 1.7 Å, which ranks 0.25 J/m² behind: valence offset −2.79 eV, conduction offset +1.74 eV, dipole +0.16 eV and work of separation 0.33 J/m², with a bare ionisation energy of 8.32 eV for Y₂SiO₅ and O–Zn nearest across (its joined cell's furthest atom, of Zn, moved 0.69 Å)"], "bonding": "shortest distance across 1.95 Å (O–Zn, the film's atom first); contacts within 1.17 times their covalent radii and 0.7 Å of both atoms' shortest: O–Zn 2.5 per nm² at 1.95–1.98 Å, Y–Te 5.1 per nm² at 3.27–3.55 Å", "structure": {"cell_A": [[0.0, 12.171, 0.0], [-12.909, 0.0, 0.0], [0.0, 0.0, 53.76]], "symbols": "Zn Te Zn Te Zn Te Zn Te Zn Te Zn Te Zn Te Zn Te Zn Te Zn Te Zn Te Zn Te Zn Te Zn Te Zn Te Zn Te Zn Te Zn Te Zn Te Zn Te Zn Te Zn Te Zn Te Zn Te Zn Te Zn Te Zn Te Zn Te Zn Te Zn Te Zn Te Zn Te Zn Te Zn Te Zn Te Zn Te Zn Te Zn Te Zn Te Zn Te Zn Te Zn Te Zn Te Zn Te Zn Te Zn Te Zn Te Zn Te Zn Te Zn Te Zn Te Zn Te Zn Te Zn Te O O O O Y Y Si Si O O Y Y O O O O O O O O Y Y O O Si Si Y Y O O O O O O O O Y Y Si Si O O Y Y O O O O O O O O Y Y O O Si Si Y Y O O O O O O O O Y Y Si Si O O Y Y O O O O O O O O Y Y O O Si Si Y Y O O O O O O O O Y Y Si Si O O Y Y O O O O O O O O Y Y O O Si Si Y Y O O O O O O O O Y Y Si Si O O Y Y O O O O O O O O Y Y O O Si Si Y Y O O O O O O O O Y Y Si Si O O Y Y O O O O O O O O Y Y O O Si Si Y Y O O O O O O O O Y Y Si Si O O Y Y O O O O O O O O Y Y O O Si Si Y Y O O O O O O O O Y Y Si Si O O Y Y O O O O O O O O Y Y O O Si Si Y Y O O O O", "substrate_atoms": 108, "positions_from_the_learned_potential_A": [[-8.61, 11.7, 7.83], [-6.46, 4.4, 7.1], [-6.46, 3.06, 9.36], [-8.61, 1.53, 9.46], [-8.61, 6.07, 11.61], [-6.45, 4.55, 11.57], [-6.45, 3.04, 13.73], [-8.61, 1.52, 13.73], [-8.61, 0.0, 15.89], [-6.45, 4.56, 15.89], [-6.45, 3.04, 18.04], [-8.61, 1.52, 18.04], [-8.59, 12.11, 20.13], [-6.44, 4.54, 20.18], [-6.48, 2.89, 22.24], [-8.64, 1.43, 22.25], [-8.68, 12.14, 24.43], [-6.57, 4.27, 24.45], [-8.61, 5.62, 7.83], [-6.46, 10.49, 7.1], [-6.46, 9.14, 9.36], [-8.61, 7.61, 9.46], [-8.61, 12.16, 11.61], [-6.45, 10.63, 11.57], [-6.45, 9.13, 13.73], [-8.61, 7.61, 13.73], [-8.61, 6.09, 15.89], [-6.45, 10.65, 15.89], [-6.45, 9.13, 18.04], [-8.61, 7.61, 18.04], [-8.55, 6.11, 20.19], [-6.43, 10.64, 20.25], [-6.4, 9.36, 22.6], [-8.53, 7.69, 22.34], [-8.66, 5.6, 23.83], [-6.32, 10.93, 24.8], [-4.31, 11.7, 7.83], [-2.15, 4.4, 7.1], [-2.15, 3.06, 9.36], [-4.31, 1.53, 9.46], [-4.3, 6.07, 11.61], [-2.15, 4.55, 11.57], [-2.15, 3.04, 13.73], [-4.3, 1.52, 13.73], [-4.3, 0.0, 15.89], [-2.15, 4.56, 15.89], [-2.15, 3.04, 18.04], [-4.3, 1.52, 18.04], [-4.28, 0.03, 20.21], [-2.17, 4.56, 20.25], [-2.21, 3.28, 22.6], [-4.21, 1.56, 22.39], [-3.88, 12.11, 24.44], [-2.28, 4.85, 24.79], [-4.31, 5.62, 7.83], [-2.15, 10.49, 7.1], [-2.15, 9.14, 9.36], [-4.31, 7.61, 9.46], [-4.3, 12.16, 11.61], [-2.15, 10.63, 11.57], [-2.15, 9.13, 13.73], [-4.3, 7.61, 13.73], [-4.3, 6.09, 15.89], [-2.15, 10.65, 15.89], [-2.15, 9.13, 18.04], [-4.3, 7.61, 18.04], [-4.32, 6.11, 20.21], [-2.16, 10.63, 20.19], [-2.12, 8.98, 22.24], [-4.39, 7.65, 22.38], [-4.72, 6.02, 24.44], [-2.02, 10.36, 24.45], [-0.01, 11.7, 7.83], [-10.76, 4.4, 7.1], [-10.76, 3.06, 9.36], [-0.0, 1.53, 9.46], [-12.91, 6.07, 11.61], [-10.76, 4.55, 11.57], [-10.76, 3.04, 13.73], [0.0, 1.52, 13.73], [0.0, 0.0, 15.89], [-10.76, 4.56, 15.89], [-10.76, 3.04, 18.04], [0.0, 1.52, 18.04], [-0.05, 0.02, 20.19], [-10.72, 4.59, 20.13], [-10.73, 3.0, 22.2], [-0.07, 1.6, 22.34], [-12.85, 11.69, 23.83], [-10.82, 4.36, 24.4], [-0.01, 5.62, 7.83], [-10.76, 10.49, 7.1], [-10.76, 9.14, 9.36], [-0.0, 7.61, 9.46], [-12.91, 12.16, 11.61], [-10.76, 10.63, 11.57], [-10.76, 9.13, 13.73], [0.0, 7.61, 13.73], [0.0, 6.09, 15.89], [-10.76, 10.65, 15.89], [-10.76, 9.13, 18.04], [0.0, 7.61, 18.04], [-0.01, 6.03, 20.13], [-10.79, 10.67, 20.13], [-10.78, 9.08, 22.2], [-12.87, 7.52, 22.25], [-12.83, 6.06, 24.42], [-10.69, 10.44, 24.39], [-5.49, 4.04, 46.66], [-3.1, 10.13, 46.66], [-0.62, 9.09, 46.11], [-1.53, 3.0, 46.11], [-3.69, 3.12, 45.91], [-4.91, 9.2, 45.91], [-2.02, 9.71, 45.55], [-0.12, 3.63, 45.55], [-5.15, 7.25, 45.21], [-3.44, 1.16, 45.22], [-1.3, 0.92, 44.8], [-0.83, 7.01, 44.8], [-2.65, 8.42, 44.73], [-5.94, 2.33, 44.74], [-1.72, 10.91, 44.48], [-0.42, 4.82, 44.48], [-3.67, 3.6, 43.78], [-4.93, 9.68, 43.78], [-2.51, 6.01, 43.35], [-12.54, 12.1, 43.36], [-4.38, 1.45, 43.26], [-4.21, 7.54, 43.25], [-0.05, 7.24, 42.82], [-2.09, 1.15, 42.82], [-3.27, 4.72, 42.71], [-5.33, 10.81, 42.72], [-1.81, 11.17, 42.18], [-0.34, 5.08, 42.18], [-4.58, 5.38, 42.02], [-4.02, 11.46, 42.02], [-12.73, 10.28, 41.52], [-2.32, 4.19, 41.51], [-2.36, 9.07, 41.49], [-12.7, 2.98, 41.49], [-4.0, 1.84, 40.96], [-4.59, 7.93, 40.96], [-0.35, 8.19, 40.86], [-1.79, 2.11, 40.86], [-5.31, 2.5, 40.25], [-3.29, 8.59, 40.25], [-2.03, 12.15, 40.13], [-0.12, 6.07, 40.13], [-4.34, 5.79, 39.69], [-4.26, 11.88, 39.69], [-12.46, 1.2, 39.56], [-2.59, 7.29, 39.56], [-4.98, 3.66, 39.2], [-3.62, 9.75, 39.2], [-0.39, 8.52, 38.61], [-1.75, 2.44, 38.61], [-5.82, 10.98, 38.24], [-2.77, 4.9, 38.25], [-1.03, 6.4, 38.12], [-1.11, 0.31, 38.12], [-3.34, 0.04, 37.68], [-5.25, 6.12, 37.68], [-0.07, 9.68, 37.56], [-2.08, 3.6, 37.56], [-5.02, 4.0, 36.95], [-3.58, 10.08, 36.95], [-1.37, 10.34, 36.85], [-0.77, 4.26, 36.86], [-3.03, 3.11, 36.34], [-5.57, 9.19, 36.34], [-5.57, 1.9, 36.31], [-3.03, 7.99, 36.31], [-0.78, 6.84, 35.79], [-1.37, 0.75, 35.79], [-3.58, 1.01, 35.7], [-5.02, 7.1, 35.7], [-2.08, 7.5, 35.09], [-0.06, 1.41, 35.09], [-5.25, 4.98, 34.97], [-3.34, 11.06, 34.97], [-1.11, 10.78, 34.53], [-1.03, 4.7, 34.53], [-2.77, 6.2, 34.4], [-5.82, 0.11, 34.4], [-1.75, 8.66, 34.04], [-0.39, 2.57, 34.04], [-3.61, 1.35, 33.45], [-4.98, 7.43, 33.45], [-2.6, 3.81, 33.08], [-12.45, 9.89, 33.09], [-4.26, 11.39, 32.95], [-4.34, 5.31, 32.95], [-0.12, 5.03, 32.52], [-2.03, 11.12, 32.51], [-3.29, 2.51, 32.4], [-5.3, 8.59, 32.4], [-1.77, 8.99, 31.8], [-0.37, 2.89, 31.8], [-4.62, 3.16, 31.74], [-3.98, 9.25, 31.74], [-12.68, 8.12, 31.15], [-2.38, 2.04, 31.14], [-2.32, 6.94, 31.07], [-12.75, 0.84, 31.05], [-4.04, 11.81, 30.62], [-4.56, 5.72, 30.62], [-0.34, 5.99, 30.51], [-1.82, 12.1, 30.47], [-5.32, 0.31, 29.88], [-3.28, 6.39, 29.88], [-2.07, 9.95, 29.84], [-0.11, 3.84, 29.85], [-4.22, 3.56, 29.44], [-4.38, 9.64, 29.44], [-12.52, 11.14, 29.25], [-2.52, 5.1, 29.24], [-4.89, 1.43, 28.82], [-3.71, 7.52, 28.82], [-0.29, 6.26, 28.27], [-1.77, 0.18, 28.16], [-5.92, 8.74, 27.86], [-2.68, 2.65, 27.86], [-0.92, 4.11, 27.82], [-1.27, 10.19, 27.85], [-3.45, 10.04, 27.53], [-5.15, 3.95, 27.53], [-0.13, 7.46, 27.23], [-2.01, 1.37, 27.1], [-4.91, 2.09, 26.69], [-3.69, 8.17, 26.69], [-1.57, 8.04, 26.79], [-0.6, 1.93, 26.52], [-3.12, 0.99, 25.94], [-5.48, 7.07, 25.95], [-11.95, 4.04, 46.66], [-9.56, 10.13, 46.66], [-7.07, 9.09, 46.11], [-7.98, 3.0, 46.11], [-10.15, 3.12, 45.91], [-11.36, 9.2, 45.91], [-8.47, 9.71, 45.55], [-6.58, 3.63, 45.55], [-11.61, 7.25, 45.21], [-9.9, 1.16, 45.22], [-7.76, 0.92, 44.8], [-7.29, 7.01, 44.8], [-9.1, 8.42, 44.73], [-12.4, 2.33, 44.74], [-8.17, 10.91, 44.48], [-6.87, 4.82, 44.48], [-10.12, 3.6, 43.78], [-11.38, 9.68, 43.78], [-8.96, 6.01, 43.35], [-6.09, 12.1, 43.36], [-10.84, 1.45, 43.26], [-10.66, 7.54, 43.25], [-6.51, 7.24, 42.82], [-8.54, 1.15, 42.82], [-9.73, 4.72, 42.71], [-11.78, 10.81, 42.72], [-8.26, 11.17, 42.18], [-6.79, 5.08, 42.18], [-11.03, 5.38, 42.02], [-10.48, 11.46, 42.02], [-6.28, 10.28, 41.52], [-8.78, 4.19, 41.51], [-8.81, 9.07, 41.49], [-6.24, 2.98, 41.49], [-10.46, 1.84, 40.96], [-11.05, 7.93, 40.96], [-6.81, 8.19, 40.86], [-8.24, 2.11, 40.86], [-11.76, 2.5, 40.25], [-9.75, 8.59, 40.25], [-8.48, 12.15, 40.13], [-6.57, 6.07, 40.13], [-10.79, 5.79, 39.69], [-10.71, 11.88, 39.69], [-6.0, 1.2, 39.56], [-9.05, 7.29, 39.56], [-11.43, 3.66, 39.2], [-10.07, 9.75, 39.2], [-6.84, 8.52, 38.61], [-8.21, 2.44, 38.61], [-12.28, 10.98, 38.24], [-9.23, 4.9, 38.25], [-7.49, 6.4, 38.12], [-7.56, 0.31, 38.12], [-9.8, 0.04, 37.68], [-11.71, 6.12, 37.68], [-6.52, 9.68, 37.56], [-8.53, 3.6, 37.56], [-11.47, 4.0, 36.95], [-10.04, 10.08, 36.95], [-7.82, 10.34, 36.85], [-7.23, 4.26, 36.86], [-9.48, 3.11, 36.34], [-12.03, 9.19, 36.34], [-12.02, 1.9, 36.31], [-9.48, 7.99, 36.31], [-7.23, 6.84, 35.79], [-7.82, 0.75, 35.79], [-10.04, 1.01, 35.7], [-11.47, 7.1, 35.7], [-8.53, 7.5, 35.09], [-6.52, 1.41, 35.09], [-11.71, 4.98, 34.97], [-9.8, 11.06, 34.97], [-7.56, 10.78, 34.53], [-7.49, 4.7, 34.53], [-9.23, 6.2, 34.4], [-12.28, 0.11, 34.4], [-8.21, 8.66, 34.04], [-6.84, 2.57, 34.04], [-10.07, 1.35, 33.45], [-11.44, 7.43, 33.45], [-9.05, 3.81, 33.08], [-6.0, 9.89, 33.09], [-10.71, 11.39, 32.95], [-10.79, 5.31, 32.95], [-6.57, 5.03, 32.52], [-8.48, 11.12, 32.51], [-9.75, 2.51, 32.4], [-11.76, 8.59, 32.4], [-8.23, 8.98, 31.8], [-6.83, 2.91, 31.8], [-11.07, 3.16, 31.73], [-10.43, 9.24, 31.73], [-6.21, 8.12, 31.14], [-8.83, 2.03, 31.14], [-8.76, 6.93, 31.04], [-6.28, 0.85, 31.07], [-10.49, 11.81, 30.62], [-11.02, 5.72, 30.62], [-6.78, 6.01, 30.47], [-8.26, 12.08, 30.51], [-11.78, 0.28, 29.86], [-9.73, 6.37, 29.86], [-8.49, 9.93, 29.85], [-6.53, 3.86, 29.84], [-10.73, 3.55, 29.42], [-10.77, 9.63, 29.42], [-6.07, 11.19, 29.24], [-8.99, 5.06, 29.25], [-11.38, 1.39, 28.78], [-10.13, 7.48, 28.78], [-6.83, 6.27, 28.16], [-8.31, 0.17, 28.27], [-12.3, 8.78, 27.86], [-9.21, 2.69, 27.86], [-7.34, 4.11, 27.85], [-7.68, 10.2, 27.82], [-9.82, 9.97, 27.5], [-11.69, 3.88, 27.5], [-6.59, 7.45, 27.1], [-8.46, 1.38, 27.23], [-11.33, 2.04, 26.62], [-10.18, 8.13, 26.62], [-8.0, 8.02, 26.52], [-7.03, 1.96, 26.79], [-9.39, 0.97, 25.95], [-12.12, 7.05, 25.95]], "relaxed_positions_A": [[-8.61, 11.7, 7.83], [-6.46, 4.4, 7.1], [-6.46, 3.06, 9.36], [-8.61, 1.53, 9.46], [-8.61, 6.07, 11.61], [-6.45, 4.55, 11.57], [-6.45, 3.04, 13.73], [-8.61, 1.52, 13.73], [-8.61, 0.0, 15.89], [-6.45, 4.56, 15.89], [-6.45, 3.04, 18.04], [-8.61, 1.52, 18.04], [-8.59, 12.11, 20.13], [-6.44, 4.55, 20.18], [-6.48, 2.89, 22.24], [-8.63, 1.43, 22.25], [-8.67, 12.14, 24.43], [-6.59, 4.27, 24.44], [-8.61, 5.62, 7.83], [-6.46, 10.49, 7.1], [-6.46, 9.14, 9.36], [-8.61, 7.61, 9.46], [-8.61, 12.16, 11.61], [-6.45, 10.63, 11.57], [-6.45, 9.13, 13.73], [-8.61, 7.61, 13.73], [-8.61, 6.09, 15.89], [-6.45, 10.65, 15.89], [-6.45, 9.13, 18.04], [-8.61, 7.61, 18.04], [-8.55, 6.11, 20.19], [-6.43, 10.64, 20.24], [-6.39, 9.36, 22.59], [-8.54, 7.71, 22.34], [-8.65, 5.63, 23.83], [-6.32, 10.9, 24.77], [-4.31, 11.7, 7.83], [-2.15, 4.4, 7.1], [-2.15, 3.06, 9.36], [-4.31, 1.53, 9.46], [-4.3, 6.07, 11.61], [-2.15, 4.55, 11.57], [-2.15, 3.04, 13.73], [-4.3, 1.52, 13.73], [-4.3, 0.0, 15.89], [-2.15, 4.56, 15.89], [-2.15, 3.04, 18.04], [-4.3, 1.52, 18.04], [-4.29, 0.03, 20.22], [-2.18, 4.55, 20.24], [-2.21, 3.27, 22.59], [-4.22, 1.55, 22.39], [-3.88, 12.08, 24.46], [-2.28, 4.81, 24.77], [-4.31, 5.62, 7.83], [-2.15, 10.49, 7.1], [-2.15, 9.14, 9.36], [-4.31, 7.61, 9.46], [-4.3, 12.16, 11.61], [-2.15, 10.63, 11.57], [-2.15, 9.13, 13.73], [-4.3, 7.61, 13.73], [-4.3, 6.09, 15.89], [-2.15, 10.65, 15.89], [-2.15, 9.13, 18.04], [-4.3, 7.61, 18.04], [-4.31, 6.11, 20.22], [-2.17, 10.63, 20.18], [-2.12, 8.98, 22.24], [-4.38, 7.64, 22.39], [-4.72, 6.0, 24.45], [-2.01, 10.36, 24.44], [-0.01, 11.7, 7.83], [-10.76, 4.4, 7.1], [-10.76, 3.06, 9.36], [-0.0, 1.53, 9.46], [-12.91, 6.07, 11.61], [-10.76, 4.55, 11.57], [-10.76, 3.04, 13.73], [0.0, 1.52, 13.73], [0.0, 0.0, 15.89], [-10.76, 4.56, 15.89], [-10.76, 3.04, 18.04], [0.0, 1.52, 18.04], [-0.05, 0.03, 20.19], [-10.72, 4.59, 20.13], [-10.71, 3.01, 22.22], [-0.06, 1.62, 22.34], [-12.86, 11.72, 23.83], [-10.79, 4.37, 24.42], [-0.01, 5.62, 7.83], [-10.76, 10.49, 7.1], [-10.76, 9.14, 9.36], [-0.0, 7.61, 9.46], [-12.91, 12.16, 11.61], [-10.76, 10.63, 11.57], [-10.76, 9.13, 13.73], [0.0, 7.61, 13.73], [0.0, 6.09, 15.89], [-10.76, 10.65, 15.89], [-10.76, 9.13, 18.04], [0.0, 7.61, 18.04], [-0.01, 6.02, 20.13], [-10.79, 10.67, 20.13], [-10.8, 9.1, 22.21], [-12.88, 7.52, 22.25], [-12.83, 6.06, 24.43], [-10.72, 10.46, 24.42], [-5.49, 4.04, 46.67], [-3.1, 10.13, 46.66], [-0.62, 9.09, 46.12], [-1.53, 3.0, 46.12], [-3.69, 3.12, 45.92], [-4.91, 9.2, 45.92], [-2.02, 9.71, 45.55], [-0.12, 3.63, 45.55], [-5.15, 7.25, 45.22], [-3.44, 1.16, 45.22], [-1.31, 0.92, 44.8], [-0.84, 7.01, 44.8], [-2.65, 8.42, 44.73], [-5.94, 2.33, 44.74], [-1.72, 10.91, 44.48], [-0.42, 4.82, 44.48], [-3.67, 3.6, 43.78], [-4.93, 9.68, 43.78], [-2.51, 6.01, 43.36], [-12.54, 12.1, 43.36], [-4.38, 1.45, 43.26], [-4.21, 7.54, 43.26], [-0.06, 7.24, 42.83], [-2.09, 1.15, 42.83], [-3.27, 4.72, 42.72], [-5.33, 10.81, 42.72], [-1.81, 11.17, 42.18], [-0.34, 5.08, 42.18], [-4.58, 5.38, 42.02], [-4.02, 11.46, 42.02], [-12.73, 10.28, 41.52], [-2.32, 4.19, 41.52], [-2.36, 9.07, 41.5], [-12.7, 2.98, 41.49], [-4.01, 1.84, 40.96], [-4.59, 7.93, 40.96], [-0.36, 8.19, 40.87], [-1.79, 2.1, 40.87], [-5.31, 2.5, 40.25], [-3.29, 8.59, 40.25], [-2.03, 12.15, 40.14], [-0.12, 6.07, 40.14], [-4.34, 5.79, 39.7], [-4.26, 11.88, 39.7], [-12.46, 1.2, 39.57], [-2.6, 7.29, 39.57], [-4.98, 3.66, 39.2], [-3.62, 9.75, 39.2], [-0.39, 8.52, 38.62], [-1.75, 2.44, 38.62], [-5.82, 10.98, 38.25], [-2.77, 4.9, 38.25], [-1.03, 6.4, 38.12], [-1.11, 0.31, 38.12], [-3.34, 0.04, 37.68], [-5.25, 6.12, 37.68], [-0.07, 9.68, 37.57], [-2.08, 3.6, 37.57], [-5.02, 4.0, 36.95], [-3.58, 10.08, 36.95], [-1.37, 10.34, 36.86], [-0.78, 4.26, 36.86], [-3.03, 3.11, 36.35], [-5.57, 9.19, 36.34], [-5.57, 1.9, 36.31], [-3.03, 7.99, 36.31], [-0.78, 6.84, 35.8], [-1.37, 0.75, 35.8], [-3.58, 1.01, 35.7], [-5.02, 7.1, 35.7], [-2.08, 7.5, 35.09], [-0.07, 1.41, 35.09], [-5.25, 4.98, 34.97], [-3.34, 11.06, 34.98], [-1.11, 10.78, 34.54], [-1.03, 4.7, 34.54], [-2.77, 6.2, 34.4], [-5.82, 0.11, 34.4], [-1.75, 8.66, 34.04], [-0.39, 2.57, 34.04], [-3.61, 1.35, 33.45], [-4.98, 7.43, 33.45], [-2.6, 3.81, 33.09], [-12.46, 9.89, 33.09], [-4.26, 11.39, 32.96], [-4.34, 5.31, 32.96], [-0.12, 5.03, 32.52], [-2.03, 11.12, 32.52], [-3.29, 2.51, 32.4], [-5.3, 8.59, 32.4], [-1.77, 8.99, 31.81], [-0.37, 2.9, 31.81], [-4.62, 3.17, 31.75], [-3.98, 9.25, 31.75], [-12.67, 8.12, 31.15], [-2.39, 2.04, 31.13], [-2.31, 6.94, 31.08], [-12.75, 0.84, 31.06], [-4.04, 11.8, 30.63], [-4.56, 5.72, 30.63], [-0.34, 5.99, 30.51], [-1.82, 12.09, 30.48], [-5.32, 0.31, 29.89], [-3.28, 6.39, 29.89], [-2.07, 9.95, 29.86], [-0.1, 3.84, 29.86], [-4.22, 3.56, 29.47], [-4.38, 9.64, 29.47], [-12.52, 11.14, 29.25], [-2.52, 5.1, 29.25], [-4.9, 1.44, 28.84], [-3.7, 7.53, 28.84], [-0.29, 6.25, 28.26], [-1.77, 0.18, 28.17], [-5.91, 8.73, 27.84], [-2.69, 2.65, 27.84], [-0.91, 4.1, 27.84], [-1.26, 10.19, 27.87], [-3.45, 10.06, 27.55], [-5.14, 3.98, 27.56], [-0.15, 7.46, 27.23], [-2.01, 1.35, 27.09], [-4.88, 2.13, 26.7], [-3.72, 8.21, 26.7], [-1.59, 8.05, 26.8], [-0.59, 1.9, 26.51], [-3.13, 0.97, 25.94], [-5.47, 7.06, 25.94], [-11.95, 4.04, 46.67], [-9.56, 10.13, 46.66], [-7.07, 9.09, 46.12], [-7.98, 3.0, 46.12], [-10.15, 3.12, 45.92], [-11.36, 9.2, 45.92], [-8.47, 9.71, 45.55], [-6.58, 3.63, 45.55], [-11.61, 7.25, 45.22], [-9.9, 1.16, 45.22], [-7.76, 0.92, 44.8], [-7.29, 7.01, 44.8], [-9.1, 8.42, 44.73], [-12.4, 2.33, 44.74], [-8.17, 10.91, 44.48], [-6.87, 4.82, 44.48], [-10.12, 3.6, 43.78], [-11.38, 9.68, 43.78], [-8.96, 6.01, 43.36], [-6.09, 12.1, 43.36], [-10.84, 1.45, 43.26], [-10.66, 7.54, 43.26], [-6.51, 7.24, 42.83], [-8.54, 1.15, 42.83], [-9.73, 4.72, 42.72], [-11.78, 10.81, 42.72], [-8.26, 11.17, 42.18], [-6.79, 5.08, 42.18], [-11.03, 5.38, 42.02], [-10.48, 11.46, 42.02], [-6.28, 10.28, 41.52], [-8.78, 4.19, 41.52], [-8.81, 9.07, 41.5], [-6.24, 2.98, 41.49], [-10.46, 1.84, 40.96], [-11.05, 7.93, 40.96], [-6.81, 8.19, 40.87], [-8.24, 2.1, 40.87], [-11.76, 2.5, 40.25], [-9.75, 8.59, 40.25], [-8.48, 12.15, 40.14], [-6.57, 6.07, 40.14], [-10.79, 5.79, 39.7], [-10.71, 11.88, 39.7], [-6.0, 1.2, 39.57], [-9.05, 7.29, 39.57], [-11.44, 3.66, 39.2], [-10.07, 9.75, 39.2], [-6.84, 8.52, 38.62], [-8.21, 2.44, 38.62], [-12.28, 10.98, 38.25], [-9.23, 4.9, 38.25], [-7.49, 6.4, 38.12], [-7.56, 0.31, 38.12], [-9.8, 0.04, 37.68], [-11.71, 6.12, 37.68], [-6.52, 9.68, 37.57], [-8.53, 3.6, 37.57], [-11.47, 4.0, 36.95], [-10.04, 10.08, 36.95], [-7.82, 10.34, 36.86], [-7.23, 4.26, 36.86], [-9.48, 3.11, 36.35], [-12.03, 9.19, 36.34], [-12.02, 1.9, 36.31], [-9.48, 7.99, 36.31], [-7.23, 6.84, 35.8], [-7.82, 0.75, 35.8], [-10.04, 1.01, 35.7], [-11.47, 7.1, 35.7], [-8.53, 7.5, 35.09], [-6.52, 1.41, 35.09], [-11.71, 4.98, 34.97], [-9.8, 11.06, 34.98], [-7.56, 10.78, 34.54], [-7.49, 4.7, 34.54], [-9.23, 6.2, 34.4], [-12.28, 0.11, 34.4], [-8.21, 8.66, 34.04], [-6.84, 2.57, 34.04], [-10.07, 1.35, 33.45], [-11.44, 7.43, 33.45], [-9.05, 3.81, 33.09], [-6.0, 9.89, 33.09], [-10.71, 11.39, 32.96], [-10.79, 5.31, 32.96], [-6.57, 5.03, 32.52], [-8.48, 11.12, 32.52], [-9.75, 2.51, 32.4], [-11.76, 8.59, 32.4], [-8.23, 8.98, 31.81], [-6.83, 2.91, 31.81], [-11.08, 3.16, 31.74], [-10.43, 9.25, 31.74], [-6.21, 8.13, 31.14], [-8.83, 2.03, 31.14], [-8.76, 6.93, 31.06], [-6.28, 0.85, 31.08], [-10.49, 11.8, 30.63], [-11.02, 5.71, 30.63], [-6.77, 6.01, 30.48], [-8.26, 12.08, 30.51], [-11.78, 0.28, 29.88], [-9.73, 6.37, 29.88], [-8.5, 9.93, 29.86], [-6.53, 3.86, 29.86], [-10.73, 3.54, 29.43], [-10.78, 9.63, 29.43], [-6.08, 11.18, 29.25], [-8.99, 5.06, 29.25], [-11.39, 1.4, 28.8], [-10.12, 7.49, 28.8], [-6.83, 6.26, 28.17], [-8.3, 0.16, 28.26], [-12.3, 8.77, 27.86], [-9.2, 2.68, 27.86], [-7.33, 4.1, 27.87], [-7.69, 10.19, 27.84], [-9.82, 9.96, 27.51], [-11.69, 3.87, 27.51], [-6.59, 7.44, 27.09], [-8.45, 1.38, 27.23], [-11.32, 2.03, 26.64], [-10.19, 8.12, 26.63], [-8.01, 7.98, 26.51], [-7.01, 1.96, 26.8], [-9.38, 0.98, 25.94], [-12.13, 7.06, 25.94]], "largest_force_eV_per_A": 0.06}, "notes_on_the_results": {"warnings": ["In the slab of Y₂SiO₅, the elements' potentials have shifted from the bulk's by amounts that differ by 0.28 eV, and their mean places its edges."]}, "run_times": ["structure search with the learned potential PET-MAD and D3 (364 atoms): 1,190 s on 16 vCPUs (AMD EPYC).", "r²SCAN+rVV10 potentials and edges of a bulk crystal in our DFT code, 2 runs (2 to 32 atoms): 4 to 22 s each on 16 vCPUs (AMD EPYC, Intel Xeon).", "HSE06 band edges of a bulk crystal in our DFT code (2 atoms): 26 s on 16 vCPUs (Intel Xeon).", "HSE06 band edges of a bulk crystal in our DFT code (32 atoms): 7 s on 60 vCPUs (AMD EPYC).", "r²SCAN+rVV10 relaxation of a slab in our DFT code, 2 runs (364 atoms): 575 to 785 s each on 60 vCPUs (Intel Xeon).", "r²SCAN+rVV10 single point of a slab in our DFT code, 2 runs (364 atoms): 386 to 512 s each on 60 vCPUs (Intel Xeon).", "r²SCAN+rVV10 relaxation of a slab in our DFT code, 3 runs (108 to 256 atoms): 117 to 376 s each on 16 vCPUs (Intel Xeon).", "r²SCAN+rVV10 single point of a slab in our DFT code, 3 runs (108 to 256 atoms): 143 to 222 s each on 16 vCPUs (Intel Xeon)."]}